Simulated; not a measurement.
{"property": "wetting of a surface by a metal: the energies of its first pseudomorphic layers", "metal": "Ru", "substrate": "bare WC(0001), ending in W", "series": ["Whole layers on bare WC(0001), ending in W, by the metal", "Whole layers of Ru, by the substrate"], "slab": "The slab was cut from the bulk crystal, with 7 atomic layers, and W outermost on both sides. The lowest 3 are held at the bulk's places. Its cell has 7 atoms.", "method": "Plane-wave PAW DFT, with a dipole correction, a 16×16 k-mesh and 0.15 eV of Gaussian smearing, from which the energies are extrapolated to none. r²SCAN+rVV10 (cutoff 450 eV) chose the structures. PBEsol (420 eV), rev-vdW-DF2 (420 eV) and RPBE (420 eV) relaxed those again wherever they give a value, with no wider search. All are on r²SCAN+rVV10's lattice. In the DFT code each final energy had a search for lower electronic states with collinear spins, which doesn't try every magnetic order. There is no spin–orbit, zero-point or thermal term, and no vibrations were calculated. The free atom is in each method's lowest state, which needn't be the real atom's.", "search": "Each layer has one atom in the face's smallest cell. It was relaxed from several symmetric places on each of the lowest stacks so far. Each method then relaxed the best again from a shifted start with no symmetry, while the other places may be saddles. The face's smallest cell allows nothing with a longer period, such as a slightly denser or looser layer, a dislocation, a ripple, or an alloy or antiferromagnetic order within a layer, any of which could lie lower. The clean face is unreconstructed too, which favours wetting where the real one reconstructs.", "definitions": "A layer's energy is the best stack's with it less the best without it, for each atom, over the unstrained bulk metal. If the first is negative, a whole layer is lower than large islands on this bare surface, so the metal wets it in equilibrium. If it's positive, this pseudomorphic layer alone doesn't wet.", "known_errors": "This method missed our own mark against measurements. In r²SCAN+rVV10 the first layer's sign gave the observed growth in 29 of 35 pairs, and wrongly said 'wets' in 1 and 'does not wet' in 5, while guessing that metals alone are wetted gets 29. Most of the latter misses are cobalt's. Real growth needn't be in equilibrium, and no nitride or carbide was among those pairs. On twelve of their own faces, metals' layers, which should be zero, were within 0.04 eV of it (about 1% of their cohesive energies). The smallest cell can hold a layer that isn't stable. ", "layers'_energies_over_the_bulk_metal_eV": {"layer 1": {"r²SCAN+rVV10": -0.36, "PBEsol": -0.31, "rev-vdW-DF2": -0.38, "RPBE": -0.43}, "layer 2": {"r²SCAN+rVV10": 0.66, "PBEsol": 0.65, "rev-vdW-DF2": 0.58, "RPBE": 0.51}, "layer 3": {"r²SCAN+rVV10": 0.21, "PBEsol": 0.22, "rev-vdW-DF2": 0.17, "RPBE": 0.11}}, "agreement_on_the_sign": {"layer 1": "all 4 methods agree", "layer 2": "all 4 methods agree", "layer 3": "all 4 methods agree"}, "first_layer's_change_of_the_surface_energy_J_per_m2": {"r²SCAN+rVV10": -0.79, "PBEsol": -0.68, "rev-vdW-DF2": -0.82, "RPBE": -0.95}, "first_layer's_binding_against_free_atoms_eV": {"r²SCAN+rVV10": 7.03, "PBEsol": 8.08, "rev-vdW-DF2": 7.54, "RPBE": 6.41}, "free_atom's_unpaired_electrons": {"r²SCAN+rVV10": 4.0, "PBEsol": 4.0, "rev-vdW-DF2": 4.0, "RPBE": 4.0}, "bulk_metal_cohesive_energy_eV": {"r²SCAN+rVV10": 6.67, "PBEsol": 7.77, "rev-vdW-DF2": 7.16, "RPBE": 5.98}, "in_r²SCAN+rVV10": {"surface_cell_ang": [[2.518, 1.454], [-2.518, 1.454]], "bulk_metal": "hcp, with a = 2.697 Å and c = 4.253 Å", "principal_strains_of_the_layers_percent": {"against its own hcp (0001)": [7.8, 7.8]}, "clean_slab": {"work_function_eV": 5.12}, "with 1 layer": {"neighbours_beneath_from_the_first_layer_up": ["3 W at 2.61 Å, and straight above C at a depth of 3.43 Å"], "top_layer's_other_places_over_this_one_eV": {"3 W at 2.62 Å": 0.32}, "bader_charges_from_the_first_layer_up_e": [-0.42], "Hirshfeld_moments_from_the_first_layer_up_muB": [0.0], "top_layer's_d_band_centre_within_-10_to_8_eV_of_the_Fermi_level_eV": -0.96, "work_function_eV": 4.22, "atoms_ang": ["W 0.000 0.000 2.000", "C -0.839 1.454 3.416", "W 0.000 0.000 4.833", "C -0.840 1.453 6.238", "W -0.001 -0.001 7.673", "C -0.840 1.452 9.065", "W -0.001 -0.001 10.496", "Ru 1.678 -0.001 12.498"]}, "with 2 layers": {"neighbours_beneath_from_the_first_layer_up": ["3 W at 2.73 Å, and straight above C at a depth of 3.56 Å", "3 Ru at 2.57 Å, and straight above W at a depth of 4.09 Å"], "bader_charges_from_the_first_layer_up_e": [-0.2, -0.09], "Hirshfeld_moments_from_the_first_layer_up_muB": [0.0, 0.0], "top_layer's_d_band_centre_within_-10_to_8_eV_of_the_Fermi_level_eV": -1.35, "work_function_eV": 4.6, "atoms_ang": ["W 0.000 0.000 2.000", "C -0.839 1.454 3.416", "W 0.000 0.000 4.833", "C -0.839 1.453 6.245", "W 0.000 0.000 7.673", "C -0.840 1.453 9.083", "W -0.001 -0.001 10.492", "Ru 1.677 -0.001 12.641", "Ru 5.034 -0.001 14.581"]}, "with 3 layers": {"neighbours_beneath_from_the_first_layer_up": ["3 W at 2.72 Å, and straight above C at a depth of 3.54 Å", "3 Ru at 2.66 Å, and straight above W at a depth of 4.21 Å", "3 Ru at 2.54 Å, and straight above Ru at a depth of 3.98 Å"], "bader_charges_from_the_first_layer_up_e": [-0.31, 0.07, -0.07], "Hirshfeld_moments_from_the_first_layer_up_muB": [0.0, 0.0, 0.0], "top_layer's_d_band_centre_within_-10_to_8_eV_of_the_Fermi_level_eV": -1.46, "work_function_eV": 4.81, "atoms_ang": ["W 0.000 0.000 2.000", "C -0.839 1.454 3.416", "W 0.000 0.000 4.833", "C -0.839 1.453 6.247", "W 0.000 0.000 7.670", "C -0.840 1.453 9.083", "W -0.001 0.000 10.483", "Ru 1.678 -0.001 12.627", "Ru 5.034 -0.001 14.694", "Ru 6.712 -0.001 16.605"]}}, "run_times": ["r²SCAN+rVV10 relaxation of a clean slab (7 atoms): 46 s on 16 vCPUs (AMD EPYC).", "r²SCAN+rVV10 relaxation of whole layers, with the search for lower states, in the DFT code, 19 runs (8 to 10 atoms): 103 to 342 s each on 8 vCPUs (AMD EPYC).", "r²SCAN+rVV10 relaxation of whole layers from a shifted start, with no symmetry, in the DFT code, 3 runs (8 to 10 atoms): 22 to 42 s each on 8 vCPUs (AMD EPYC).", "PBEsol relaxation of a clean slab (7 atoms): 4 s on 16 vCPUs (AMD EPYC).", "PBEsol relaxation of whole layers, with the search for lower states, in the DFT code, 3 runs (8 to 10 atoms): 35 to 64 s each on 8 vCPUs (AMD EPYC).", "PBEsol relaxation of whole layers from a shifted start, with no symmetry, in the DFT code, 3 runs (8 to 10 atoms): 18 to 25 s each on 8 vCPUs (AMD EPYC).", "rev-vdW-DF2 relaxation of a clean slab (7 atoms): 7 s on 16 vCPUs (AMD EPYC).", "rev-vdW-DF2 relaxation of whole layers, with the search for lower states, in the DFT code, 3 runs (8 to 10 atoms): 48 to 68 s each on 8 vCPUs (AMD EPYC).", "rev-vdW-DF2 relaxation of whole layers from a shifted start, with no symmetry, in the DFT code, 3 runs (8 to 10 atoms): 19 to 25 s each on 8 vCPUs (AMD EPYC).", "RPBE relaxation of a clean slab (7 atoms): 4 s on 16 vCPUs (AMD EPYC).", "RPBE relaxation of whole layers, with the search for lower states, in the DFT code, 3 runs (8 to 10 atoms): 61 to 70 s each on 8 vCPUs (AMD EPYC).", "RPBE relaxation of whole layers from a shifted start, with no symmetry, in the DFT code, 3 runs (8 to 10 atoms): 17 to 31 s each on 8 vCPUs (AMD EPYC).", "r²SCAN+rVV10 single point of a clean slab, with the search for lower states, in the DFT code (7 atoms): 42 s on 16 vCPUs (AMD EPYC).", "r²SCAN+rVV10 states of a free atom in the DFT code (1 atoms): 40 s on 8 vCPUs (AMD EPYC).", "r²SCAN+rVV10 relaxation of a bulk metal in the DFT code (2 atoms): 12 s on 8 vCPUs (AMD EPYC).", "PBEsol single point of a clean slab, with the search for lower states, in the DFT code (7 atoms): 22 s on 16 vCPUs (AMD EPYC).", "PBEsol states of a free atom in the DFT code (1 atoms): 14 s on 8 vCPUs (AMD EPYC).", "PBEsol relaxation of a bulk metal in the DFT code (2 atoms): 8 s on 8 vCPUs (AMD EPYC).", "rev-vdW-DF2 single point of a clean slab, with the search for lower states, in the DFT code (7 atoms): 25 s on 16 vCPUs (AMD EPYC).", "rev-vdW-DF2 states of a free atom in the DFT code (1 atoms): 24 s on 8 vCPUs (AMD EPYC).", "rev-vdW-DF2 relaxation of a bulk metal in the DFT code (2 atoms): 9 s on 8 vCPUs (AMD EPYC).", "RPBE single point of a clean slab, with the search for lower states, in the DFT code (7 atoms): 21 s on 16 vCPUs (AMD EPYC).", "RPBE states of a free atom in the DFT code (1 atoms): 16 s on 8 vCPUs (AMD EPYC).", "RPBE relaxation of a bulk metal in the DFT code (2 atoms): 8 s on 8 vCPUs (AMD EPYC)."]}